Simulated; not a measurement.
{"formula": "ScNiGa4", "space_group": "Cmcm", "property": "orbital make-up of the electronic states", "method": {"name": "r²SCAN, with Löwdin's projections of the states", "program": "our DFT code", "known_error": "In our tests on 61 crystals, our DFT code and VASP agreed within 0.05 eV on a centre and 1 point on a share nine times in ten, but another choice of orbitals often changes a share by 10 to 60% of itself, and typically moves a centre by 0.1 eV, or by 0.3 for an early metal's d and 0.7 for a metal's p."}, "notes": ["Our DFT code projects the states on free atoms' orbitals, made orthogonal by Löwdin's method, and our own script averages over energy, so counts and shares are approximate.", "A shell's centre is the mean energy of the middle 80% of its filled states, over all its element's atoms, and its marks are the means around their 10% and 90% points. Its count includes its share of the bonds, so a formally empty shell has one too.", "Energies are from the Fermi level, and states are counted down to −12 eV, or −17 for Sc 3d, Ga 4s and Ga 4p. A shell may have gaps between its marks, so its centre is a mean and needn't be a level. Weight in a distant band can pull a mark far out, and the centre too.", "Densities of states are of both spins, and are converged to about 5%, except beside narrow peaks and in dips. Those at the Fermi level are averaged over about 0.1 eV, so beside a steep edge they take in its tail.", "The rest of the states lies in shells that aren't named, such as most elements' outer s, or in no orbital, as between the atoms. Most metals' empty p shells aren't projected on, so their neighbours' counts and shares take in part of that weight.", "The d shell of Sc is wide enough to take in part of the neighbours' states, so its weight in the filled states and at the Fermi level can be too high."], "values": {"filled_shells": {"Sc 3d": {"electrons_per_atom": 1.9, "centre_eV": -2.27, "lower_mark_eV": -6.4, "upper_mark_eV": -0.4}, "Ni 3d": {"electrons_per_atom": 8.9, "centre_eV": -2.49, "lower_mark_eV": -3.8, "upper_mark_eV": -1.4}, "Ga 4s": {"electrons_per_atom": 1.1, "centre_eV": -6.79, "lower_mark_eV": -10.5, "upper_mark_eV": -2.4}, "Ga 4p": {"electrons_per_atom": 2.2, "centre_eV": -4.04, "lower_mark_eV": -8.9, "upper_mark_eV": -1.0}}, "states_at_the_fermi_level_per_eV_per_atom": 0.29, "mean_states_per_eV_per_atom_in_ranges_from_the_fermi_level": {"−1.5 to 0 eV": 0.4, "−0.3 to 0 eV": 0.3, "0 to 0.3 eV": 0.25, "0 to 1.5 eV": 0.42}, "shares_at_the_fermi_level_percent": {"Ga 4p": 39, "Sc 3d": 32, "Ni 3d": 15, "Ga 4s": 10, "the rest": 4}, "states_at_the_fermi_level_per_eV_per_atom_of_its_element": {"Sc 3d": 0.55, "Ni 3d": 0.27, "Ga 4s": 0.043, "Ga 4p": 0.17}}, "structure": {"cell": {"a": 3.962, "b": 14.636, "c": 6.529}, "sites": [["Sc", "4c", 0, 0.376, 0.25], ["Ni", "4c", 0, 0.7247, 0.25], ["Ga", "4a", 0, 0, 0], ["Ga", "4c", 0, 0.5655, 0.25], ["Ga", "8f", 0, 0.1831, 0.0491]], "relaxed_in": "r²SCAN", "starting_structure": "a guess, made by putting other elements into another crystal's structure, and relaxing or resizing it with learned potentials"}, "ground_state": {"method": "r²SCAN", "program": "our DFT code", "energy_above_hull_meV_per_atom": 25, "magnetic_order": "none"}, "notes_on_the_results": {"notes": ["Within 1.5 eV of the Fermi level the density of states, per eV and atom and averaged over about 0.1 eV, is highest (0.69) at the lower end of that range. Within 1.5 eV of the Fermi level it is lowest (0.24) at +0.30 eV."]}, "run_times": {"this_property": ["Our DFT code, r²SCAN single point with density of states (12 atoms, 486 k-points, 2,890-point k-mesh for the density of states): 44 s on 16 vCPUs (AMD EPYC)."]}}